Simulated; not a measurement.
{"series": "Wet etching by NH₂O⁻, with 3 further water molecules: A bond on an edge of a ten-atom cage cut from silicon and capped with H, as on a (100) face", "what_changes": "the centre's groups", "about": "These values are gathered from the members' own records, and the series may have further members that aren't given here. A pair of members is compared in the methods that have both. The methods disagree on it if two put it in opposite orders, each by more than any stated margin, and it's otherwise too close to tell if one is within that margin. Signs are counted likewise. A percentage is null where the mean size is within the margin. Agreement between methods doesn't show that they're right.", "quantities": [{"quantity": "the free-energy barrier at 25 °C, in kJ/mol, as the largest rise from the separate reactants, their complex or an intermediate", "methods_and_checks": ["Each cluster is a free molecule, whose name gives the bond that breaks after a dash, or as atoms 1 and 2 of its SMILES, and one step's rate isn't a film's etch rate. The functionals' values are def2-TZVPD single points by PySCF 2.15.1, in SMD water unless another continuum is named, on B3LYP-D4's structures, which a learned potential proposed, and with B3LYP-D4's vibrations. Any CCSD(T) is Psi4 1.11's DLPNO, with MP2's correction to the basis limit and ωB97M-V's solvation. The separate reactants are the cluster alone, and the etchant with its waters, each at 1 mol/L but for water, which is pure. Every method's barrier is along the path whose top is the lowest found by ωB97M-V, though it may start from a minimum beside that path, and every method's highest free energy is on that same path, which needn't be the lowest by the other methods. These calculations missed their check against measurements. ωB97M-V's barriers are 13 kJ/mol (17%) off on average for molecules in water, and order 49 of 53 clearly different pairs rightly, but its differences are about as far off as the measured ones are large. Against films' etch rates it's 27 kJ/mol (30%) off for Si, Ge and their compounds, and 44 (54%) too low for metals' oxides. It orders only 24 of 35 clear pairs of films rightly, and wrongly makes nitride faster than silica in dilute HF, and Ge slower than Si in H₂O₂."], "members": [{"member": "SiH₂–Si on an edge of a ten-atom cage cut from silicon and capped with H, as on a (100) face", "note": "Associative.", "ωB97M-V": 57.9, "PBE0-D3(BJ)": 65.3, "r²SCAN-D4": 60.8, "LC-ωPBE-D3(BJ)": 78.4, "ωB97M-V in C-PCM": 54.8}, {"member": "SiH(OH)–Si on an edge of a ten-atom cage cut from silicon and capped with H, as on a (100) face", "note": "Associative.", "ωB97M-V": 42.7, "PBE0-D3(BJ)": 43.8, "r²SCAN-D4": 40.6, "LC-ωPBE-D3(BJ)": 41.5, "ωB97M-V in C-PCM": 41.4}, {"member": "SiHF–Si on an edge of a ten-atom cage cut from silicon and capped with H, as on a (100) face", "note": "Associative. Its record lists a doubt.", "ωB97M-V": 54.0, "PBE0-D3(BJ)": 47.0, "r²SCAN-D4": 40.8, "LC-ωPBE-D3(BJ)": 57.8, "ωB97M-V in C-PCM": 52.6}, {"member": "Si(OH)₂–Si on an edge of a ten-atom cage cut from silicon and capped with H, as on a (100) face", "note": "Associative.", "ωB97M-V": 43.7, "PBE0-D3(BJ)": 51.1, "r²SCAN-D4": 43.6, "LC-ωPBE-D3(BJ)": 48.6, "ωB97M-V in C-PCM": 42.8}, {"member": "Si(OH)F–Si on an edge of a ten-atom cage cut from silicon and capped with H, as on a (100) face", "note": "Associative.", "ωB97M-V": 23.1, "PBE0-D3(BJ)": 27.9, "r²SCAN-D4": 21.9, "LC-ωPBE-D3(BJ)": 33.6, "ωB97M-V in C-PCM": 27.9}, {"member": "SiF₂–Si on an edge of a ten-atom cage cut from silicon and capped with H, as on a (100) face", "note": "Associative. Its record lists a doubt.", "ωB97M-V": 32.8, "PBE0-D3(BJ)": 40.6, "r²SCAN-D4": 33.1, "LC-ωPBE-D3(BJ)": 37.9, "ωB97M-V in C-PCM": 42.4}], "agreement": {"margin": 4.0, "all methods": {"on_each_member's_sign": {"agree": 6, "disagree": 0}, "on_each_pair's_order": {"agree": 9, "disagree": 1, "too_close_to_tell": 5}}, "PBE0-D3(BJ) against ωB97M-V": {"on_each_member's_sign": {"agree": 6, "disagree": 0}, "on_each_pair's_order": {"agree": 10, "disagree": 1, "too_close_to_tell": 4}, "mean_difference": 3.58, "mean_absolute_difference_as_percent_of_the_mean_size": 14.0, "mean_absolute_difference_in_changes_between_members_as_percent_of_their_mean_size": 40.0}, "r²SCAN-D4 against ωB97M-V": {"on_each_member's_sign": {"agree": 6, "disagree": 0}, "on_each_pair's_order": {"agree": 11, "disagree": 0, "too_close_to_tell": 4}, "mean_difference": -2.23, "mean_absolute_difference_as_percent_of_the_mean_size": 7.8, "mean_absolute_difference_in_changes_between_members_as_percent_of_their_mean_size": 37.2}, "LC-ωPBE-D3(BJ) against ωB97M-V": {"on_each_member's_sign": {"agree": 6, "disagree": 0}, "on_each_pair's_order": {"agree": 12, "disagree": 0, "too_close_to_tell": 3}, "mean_difference": 7.27, "mean_absolute_difference_as_percent_of_the_mean_size": 18.1, "mean_absolute_difference_in_changes_between_members_as_percent_of_their_mean_size": 54.0}, "ωB97M-V in C-PCM against ωB97M-V": {"on_each_member's_sign": {"agree": 6, "disagree": 0}, "on_each_pair's_order": {"agree": 11, "disagree": 0, "too_close_to_tell": 4}, "mean_difference": 1.28, "mean_absolute_difference_as_percent_of_the_mean_size": 8.3, "mean_absolute_difference_in_changes_between_members_as_percent_of_their_mean_size": 34.6}}}, {"quantity": "the path's highest free energy above the separate reactants at 25 °C, in kJ/mol", "methods_and_checks": ["Each cluster is a free molecule, whose name gives the bond that breaks after a dash, or as atoms 1 and 2 of its SMILES, and one step's rate isn't a film's etch rate. The functionals' values are def2-TZVPD single points by PySCF 2.15.1, in SMD water unless another continuum is named, on B3LYP-D4's structures, which a learned potential proposed, and with B3LYP-D4's vibrations. Any CCSD(T) is Psi4 1.11's DLPNO, with MP2's correction to the basis limit and ωB97M-V's solvation. The separate reactants are the cluster alone, and the etchant with its waters, each at 1 mol/L but for water, which is pure. Every method's barrier is along the path whose top is the lowest found by ωB97M-V, though it may start from a minimum beside that path, and every method's highest free energy is on that same path, which needn't be the lowest by the other methods. These calculations missed their check against measurements. ωB97M-V's barriers are 13 kJ/mol (17%) off on average for molecules in water, and order 49 of 53 clearly different pairs rightly, but its differences are about as far off as the measured ones are large. Against films' etch rates it's 27 kJ/mol (30%) off for Si, Ge and their compounds, and 44 (54%) too low for metals' oxides. It orders only 24 of 35 clear pairs of films rightly, and wrongly makes nitride faster than silica in dilute HF, and Ge slower than Si in H₂O₂."], "members": [{"member": "SiH₂–Si on an edge of a ten-atom cage cut from silicon and capped with H, as on a (100) face", "ωB97M-V": 57.9, "PBE0-D3(BJ)": 65.3, "r²SCAN-D4": 60.8, "LC-ωPBE-D3(BJ)": 78.4, "ωB97M-V in C-PCM": 54.8}, {"member": "SiH(OH)–Si on an edge of a ten-atom cage cut from silicon and capped with H, as on a (100) face", "ωB97M-V": 26.7, "PBE0-D3(BJ)": 25.8, "r²SCAN-D4": 21.2, "LC-ωPBE-D3(BJ)": 31.4, "ωB97M-V in C-PCM": 25.0}, {"member": "SiHF–Si on an edge of a ten-atom cage cut from silicon and capped with H, as on a (100) face", "ωB97M-V": 27.3, "PBE0-D3(BJ)": 33.6, "r²SCAN-D4": 27.1, "LC-ωPBE-D3(BJ)": 31.0, "ωB97M-V in C-PCM": 34.4}, {"member": "Si(OH)₂–Si on an edge of a ten-atom cage cut from silicon and capped with H, as on a (100) face", "ωB97M-V": 19.7, "PBE0-D3(BJ)": 21.7, "r²SCAN-D4": 12.1, "LC-ωPBE-D3(BJ)": 28.8, "ωB97M-V in C-PCM": 15.1}, {"member": "Si(OH)F–Si on an edge of a ten-atom cage cut from silicon and capped with H, as on a (100) face", "ωB97M-V": -2.2, "PBE0-D3(BJ)": 1.1, "r²SCAN-D4": -7.5, "LC-ωPBE-D3(BJ)": 4.5, "ωB97M-V in C-PCM": -2.9}, {"member": "SiF₂–Si on an edge of a ten-atom cage cut from silicon and capped with H, as on a (100) face", "ωB97M-V": 32.8, "PBE0-D3(BJ)": 40.6, "r²SCAN-D4": 33.1, "LC-ωPBE-D3(BJ)": 37.9, "ωB97M-V in C-PCM": 42.4}], "agreement": {"margin": 4.0, "all methods": {"on_each_member's_sign": {"agree": 5, "disagree": 1}, "on_each_pair's_order": {"agree": 12, "disagree": 0, "too_close_to_tell": 3}}, "PBE0-D3(BJ) against ωB97M-V": {"on_each_member's_sign": {"agree": 5, "disagree": 0, "too_close_to_tell": 1}, "on_each_pair's_order": {"agree": 14, "disagree": 0, "too_close_to_tell": 1}, "mean_difference": 4.32, "mean_absolute_difference_as_percent_of_the_mean_size": 16.6, "mean_absolute_difference_in_changes_between_members_as_percent_of_their_mean_size": 18.4}, "r²SCAN-D4 against ωB97M-V": {"on_each_member's_sign": {"agree": 5, "disagree": 0, "too_close_to_tell": 1}, "on_each_pair's_order": {"agree": 14, "disagree": 0, "too_close_to_tell": 1}, "mean_difference": -2.57, "mean_absolute_difference_as_percent_of_the_mean_size": 13.1, "mean_absolute_difference_in_changes_between_members_as_percent_of_their_mean_size": 22.0}, "LC-ωPBE-D3(BJ) against ωB97M-V": {"on_each_member's_sign": {"agree": 5, "disagree": 0, "too_close_to_tell": 1}, "on_each_pair's_order": {"agree": 12, "disagree": 0, "too_close_to_tell": 3}, "mean_difference": 8.3, "mean_absolute_difference_as_percent_of_the_mean_size": 29.9, "mean_absolute_difference_in_changes_between_members_as_percent_of_their_mean_size": 29.0}, "ωB97M-V in C-PCM against ωB97M-V": {"on_each_member's_sign": {"agree": 5, "disagree": 0, "too_close_to_tell": 1}, "on_each_pair's_order": {"agree": 14, "disagree": 0, "too_close_to_tell": 1}, "mean_difference": 1.1, "mean_absolute_difference_as_percent_of_the_mean_size": 16.1, "mean_absolute_difference_in_changes_between_members_as_percent_of_their_mean_size": 30.1}}}]}